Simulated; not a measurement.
{"series": "Adsorption of the compounds MCl4 on Ge(111), with one Cl on each top Ge atom", "what_changes": "the central atom M", "about": "These values are gathered from the members' own records, and the series may have further members that aren't given here. A pair of members is compared in the methods that have both. The methods disagree on it if two put it in opposite orders, each by more than any stated margin, and it's otherwise too close to tell if one is within that margin. Signs are counted likewise. A percentage is null where the mean size is within the margin. Agreement between methods doesn't show that they're right.", "quantities": [{"quantity": "adsorption energy, in eV", "methods_and_checks": ["Plane-wave PAW DFT, with one adsorbate in a periodic slab's cell. A learned potential proposed the poses, r²SCAN+rVV10 relaxed the best, and the other functionals took its lowest structure, which they relaxed again on metals and left as it was elsewhere, so another form may be lower in them. Each value is for the lowest structure found in which the adsorbate stays whole, counted from the clean slab and the free adsorbate, and is negative for binding. A member that reacted in every start, or in effect in its lowest structure, is missing. Reactions weren't searched for and no barrier was calculated, so a member with no remark on a lower product may be only metastable too. Members can also differ in their cell, as each one's coverage shows, and unlike surfaces in their slab's thickness and in how fully they're ended."], "members": [{"member": "SiCl4", "note": "0.8 per nm²; no bond to the surface; its class is unchecked against measurements", "r²SCAN+rVV10": -0.29, "rev-vdW-DF2": -0.27, "RPBE-D3": -0.26, "HSE06-D3": -0.36, "ωB97M-V": -0.33}, {"member": "TiCl4", "note": "0.8 per nm²; no bond to the surface; its class is unchecked against measurements", "r²SCAN+rVV10": -0.32, "rev-vdW-DF2": -0.28, "RPBE-D3": -0.29, "HSE06-D3": -0.41, "ωB97M-V": -0.35}, {"member": "ZrCl4", "note": "0.8 per nm²; no bond to the surface; its class is unchecked against measurements", "r²SCAN+rVV10": -0.33, "rev-vdW-DF2": -0.3, "RPBE-D3": -0.31, "HSE06-D3": -0.44, "ωB97M-V": -0.37}, {"member": "HfCl4", "note": "0.8 per nm²; no bond to the surface; its class is unchecked against measurements", "r²SCAN+rVV10": -0.33, "rev-vdW-DF2": -0.29, "RPBE-D3": -0.31, "HSE06-D3": -0.43, "ωB97M-V": -0.37}], "agreement": {"margin": 0.05, "all methods": {"on_each_member's_sign": {"agree": 4, "disagree": 0}, "on_each_pair's_order": {"agree": 0, "disagree": 0, "too_close_to_tell": 6}}, "rev-vdW-DF2 against r²SCAN+rVV10": {"on_each_member's_sign": {"agree": 4, "disagree": 0}, "on_each_pair's_order": {"agree": 0, "disagree": 0, "too_close_to_tell": 6}, "mean_difference": 0.0325, "mean_absolute_difference_as_percent_of_the_mean_size": 10.2, "mean_absolute_difference_in_changes_between_members_as_percent_of_their_mean_size": null}, "RPBE-D3 against r²SCAN+rVV10": {"on_each_member's_sign": {"agree": 4, "disagree": 0}, "on_each_pair's_order": {"agree": 0, "disagree": 0, "too_close_to_tell": 6}, "mean_difference": 0.025, "mean_absolute_difference_as_percent_of_the_mean_size": 7.9, "mean_absolute_difference_in_changes_between_members_as_percent_of_their_mean_size": null}, "HSE06-D3 against r²SCAN+rVV10": {"on_each_member's_sign": {"agree": 4, "disagree": 0}, "on_each_pair's_order": {"agree": 0, "disagree": 0, "too_close_to_tell": 6}, "mean_difference": -0.0925, "mean_absolute_difference_as_percent_of_the_mean_size": 29.1, "mean_absolute_difference_in_changes_between_members_as_percent_of_their_mean_size": null}, "ωB97M-V against r²SCAN+rVV10": {"on_each_member's_sign": {"agree": 4, "disagree": 0}, "on_each_pair's_order": {"agree": 0, "disagree": 0, "too_close_to_tell": 6}, "mean_difference": -0.0375, "mean_absolute_difference_as_percent_of_the_mean_size": 11.8, "mean_absolute_difference_in_changes_between_members_as_percent_of_their_mean_size": null}}}]}